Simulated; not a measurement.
{"series": "The ideal strength of wurtzite GaN in shear on (1 0 -1 0) along [-1 2 -1 0], with a guest on 1 of 4 Ga sites", "what_changes": "the guest", "about": "These values are gathered from the members' own records, and the series may have further members that aren't given here. A pair of members is compared in the methods that have both. The methods disagree on it if two put it in opposite orders, each by more than any stated margin, and it's otherwise too close to tell if one is within that margin. Signs are counted likewise. A percentage is null where the mean size is within the margin. Agreement between methods doesn't show that they're right.", "quantities": [{"quantity": "the peak stress, in GPa", "methods_and_checks": ["The ideal strength is the first peak of the true stress against the engineering strain, along a path that keeps the cell's periodicity and the symmetry that the load leaves. It is an upper bound for a crystal with no defects, and real ones usually fail far below it. But where a guest's first peak comes at under 65% of the strain of the pure host's, its path is followed on, and a clearly higher peak is given in its place, unless the cell keeps a strain of over 5% along the load, or a change in energy of over 0.2 eV, once it's unloaded from there. Each functional followed its own path in VASP 6.6.1 (a patched build), but any value of HSE06's is an estimate from a single point. Earlier instabilities were tested only in the pure host. Values of this sort haven't been checked against measurements."], "members": [{"member": "Al", "r2SCAN": 20.7, "PBEsol": 18.8, "RPBE": 18.7, "HSE06": 20.7}, {"member": "Sc", "note": "With no load, the cell is 0.16 eV lower if the guests' whole plane slides onto other sites, past a barrier. That is no longer wurtzite, and wasn't followed.", "r2SCAN": 13.7, "PBEsol": 12.8, "RPBE": 12.7, "HSE06": 14.1}, {"member": "In", "r2SCAN": 15.8, "PBEsol": 14.9, "RPBE": 14.5, "HSE06": 16.4}], "agreement": {"margin": 0.2, "all methods": {"on_each_member's_sign": {"agree": 3, "disagree": 0}, "on_each_pair's_order": {"agree": 3, "disagree": 0}}, "PBEsol against r2SCAN": {"on_each_member's_sign": {"agree": 3, "disagree": 0}, "on_each_pair's_order": {"agree": 3, "disagree": 0}, "mean_difference": -1.23, "mean_absolute_difference_as_percent_of_the_mean_size": 7.4, "mean_absolute_difference_in_changes_between_members_as_percent_of_their_mean_size": 14.3}, "RPBE against r2SCAN": {"on_each_member's_sign": {"agree": 3, "disagree": 0}, "on_each_pair's_order": {"agree": 3, "disagree": 0}, "mean_difference": -1.43, "mean_absolute_difference_as_percent_of_the_mean_size": 8.6, "mean_absolute_difference_in_changes_between_members_as_percent_of_their_mean_size": 14.3}, "HSE06 against r2SCAN": {"on_each_member's_sign": {"agree": 3, "disagree": 0}, "on_each_pair's_order": {"agree": 3, "disagree": 0}, "mean_difference": 0.333, "mean_absolute_difference_as_percent_of_the_mean_size": 2.0, "mean_absolute_difference_in_changes_between_members_as_percent_of_their_mean_size": 8.6}}}, {"quantity": "the peak stress's change from the pure host's, in per cent", "methods_and_checks": ["The ideal strength is the first peak of the true stress against the engineering strain, along a path that keeps the cell's periodicity and the symmetry that the load leaves. It is an upper bound for a crystal with no defects, and real ones usually fail far below it. But where a guest's first peak comes at under 65% of the strain of the pure host's, its path is followed on, and a clearly higher peak is given in its place, unless the cell keeps a strain of over 5% along the load, or a change in energy of over 0.2 eV, once it's unloaded from there. Each functional followed its own path in VASP 6.6.1 (a patched build), but any value of HSE06's is an estimate from a single point. Earlier instabilities were tested only in the pure host. Values of this sort haven't been checked against measurements."], "members": [{"member": "Al", "r2SCAN": 0.0, "PBEsol": -2.0, "RPBE": 0.8}, {"member": "Sc", "note": "With no load, the cell is 0.16 eV lower if the guests' whole plane slides onto other sites, past a barrier. That is no longer wurtzite, and wasn't followed.", "r2SCAN": -33.6, "PBEsol": -33.4, "RPBE": -31.4}, {"member": "In", "r2SCAN": -23.4, "PBEsol": -22.1, "RPBE": -21.8}], "agreement": {"margin": 2.0, "all methods": {"on_each_member's_sign": {"agree": 2, "disagree": 0, "too_close_to_tell": 1}, "on_each_pair's_order": {"agree": 3, "disagree": 0}}, "PBEsol against r2SCAN": {"on_each_member's_sign": {"agree": 2, "disagree": 0, "too_close_to_tell": 1}, "on_each_pair's_order": {"agree": 3, "disagree": 0}, "mean_difference": -0.167, "mean_absolute_difference_as_percent_of_the_mean_size": 6.1, "mean_absolute_difference_in_changes_between_members_as_percent_of_their_mean_size": 9.8}, "RPBE against r2SCAN": {"on_each_member's_sign": {"agree": 2, "disagree": 0, "too_close_to_tell": 1}, "on_each_pair's_order": {"agree": 3, "disagree": 0}, "mean_difference": 1.53, "mean_absolute_difference_as_percent_of_the_mean_size": 8.1, "mean_absolute_difference_in_changes_between_members_as_percent_of_their_mean_size": 4.2}}}]}